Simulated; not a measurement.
{"formula": "Cs4OF2", "space_group": "Pbam", "property": "band gap", "method": {"name": "HSE06, without phonons or spin–orbit coupling, but for the values that name the coupling", "program": "dft", "known_error": "In our tests on 150 semiconductors to which it gave 1 to 4 eV, HSE06 missed the measured gap by 0.3 eV on average, and was up to about 1 eV too narrow in ionic ones."}, "notes": ["Coordinates of k are in the reciprocal axes of the conventional cell."], "caution": "The crystal's structure or ground state is in some doubt; see the notes after the results.", "structure": {"cell": {"a": 7.493, "b": 12.502, "c": 4.236}, "sites": [["Cs", "4g", 0.1221, 0.2097, 0], ["Cs", "4h", 0.2496, 0.9619, 0.5], ["O", "2a", 0, 0, 0], ["F", "4h", 0.0966, 0.6858, 0.5]], "relaxed_in": "r²SCAN+rVV10", "starting_structure": "a guess, made by putting other elements into another crystal's structure, and relaxing or resizing it with learned potentials"}, "values": {"band_gap_eV": 3.25, "gap_type": "indirect", "valence_top_at": "zone-boundary point k = (0, 0, 0.5)", "conduction_bottom_at": "Γ", "least_direct_gap_eV": 3.36, "least_direct_gap_at": "Γ", "band_gap_with_spin_orbit_eV": 3.24}, "ground_state": {"method": "r²SCAN+rVV10", "program": "dft", "energy_above_hull_meV_per_atom": 4, "band_gap_eV": 2.33, "magnetic_order": "none"}, "notes_on_the_results": {"notes": ["The gap with spin–orbit coupling is HSE06's, less the 0.01 eV that the coupling takes from the gap in r²SCAN on this structure.", "The remaining notes are on the crystal's structure and ground state.", "Learned potentials relaxed some other structures of this formula and put them higher, and DFT didn't calculate them, so one may still be lower."]}, "run_times": {"this_property": ["HSE06 single point with band energies (14 atoms, 30 k-points, bands at 7 k-points): 11 s on 16 vCPUs (AMD EPYC).", "r²SCAN single point, 2 runs (14 atoms): 6 s (30 k-points) and 14 s (135 k-points) on 4 vCPUs (AMD EPYC).", "r²SCAN single point with band energies (14 atoms, 30 k-points, bands at 67 k-points): 6 s on 16 vCPUs (AMD EPYC).", "r²SCAN single point with band energies, 2 runs (14 atoms, 30 k-points): 9 s (bands at 13 k-points) and 10 s (bands at 26 k-points) on 4 vCPUs (AMD EPYC).", "r²SCAN+SOC single point with band energies (14 atoms, 30 k-points, with a search for the band edges over many further k-points): 9 s on 16 vCPUs (AMD EPYC).", "Together these used 9.5 vCPU-minutes.", "Of these, the runs added for a study of the band edges with spin–orbit coupling (methods run: r²SCAN, r²SCAN+SOC) used 6.6 vCPU-minutes.", "A calculation may also rest on runs that weren't added for it."]}}